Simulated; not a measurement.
{"material": "Fm-3m TaC(100) on Pm-3m LaAlO₃(110)", "family": "metals on semiconductors and insulators", "design": {"substrate": "LaAlO3 Pm-3m", "film": "TaC", "fit": 1}, "method": "One abrupt interface between two stoichiometric slabs in vacuum, at 0 K, with the film strained to the substrate. Indices are on the axes of each space group's standard setting. Each crystal was relaxed beforehand in r²SCAN+rVV10 in VASP. The learned potential PET-MAD ranked its faces and endings, and with D3 chose the arrangement, and but for magnetic metals and some other magnets set the film's thinning and inner displacements and each slab's far face, which DFT holds as they are. r²SCAN+rVV10 in our DFT code (PAW, 480 eV, dipole correction) relaxed up to 6 Å on each side of the interface, and the same atoms of each slab alone, for up to three pairs of endings. The values are those of the pair with the highest work of separation less the cost of its two cuts, which is the potential's less what the bare slabs gain in DFT. Band edges are those of the unstrained bulk crystals in HSE06, plus any spin–orbit shift from r²SCAN in VASP, lined up by the atoms' potentials in each slab's middle, and followed to the interface along any field there.", "check_against_measurements": {"summary": "The barriers were compared with published measurements on 249 pairs, whatever face was measured and with a pair's two barriers related by its measured gap, and were 0.45 eV off for electrons and 0.53 for holes (root mean square), with the largest misses on wide gaps. Their differences between two substrates under one metal beat predicting none, though for electrons only narrowly without the gaps of over 5 eV, but those between two metals on one substrate didn't: they were 0.44 eV off against 0.38, though 70% of those measured at 0.2 eV or more had the right sign. The works were compared with those of 62 pairs, mostly from liquid drops on ceramics or glass and then raised by 28% (the median by which the solid metals' calculated surface energies exceed their liquids' measured surface tensions), and were 0.76 J/m² too high on average, most of all on nitrides, SiC and diamond, and their differences were worse than predicting none (1.04 against 0.54 J/m²). The dipole is unchecked. Where two metals' barriers were calculated to differ by 0.65 eV or more, the measured difference was typically a third of that, so a ranking of metals is the calculation's, and may not hold in real contacts. The 25 electron barriers that were calculated at 0.6 eV or less, with 1.5 eV or more for holes, were 0.5 eV too low on average. About a fifth of the library was added after this comparison: most of its magnets, ordered alloys and semimetals, every crystal of over 24 atoms, and those with Pr, Nd or a noble gas. Eleven electron barriers with those metals, seven of them Cr's, were then 0.77 eV off, or 0.43 without Cr on BN, which was 2.2 eV too low. Three more were stopped unfinished.", "properties": {"electron barrier": {"bar": "missed, with an error in a change of substrate of 0.63 eV, against a bar of 0.40 and 1.31 for predicting no change", "least_change_taken_as_resolved": "0.65 eV"}, "hole barrier": {"bar": "missed, with an error in a change of substrate of 0.80 eV, against a bar of 0.40 and 1.71 for predicting no change", "least_change_taken_as_resolved": "0.8 eV"}}, "failed": {"a barrier's change between two metals on one substrate": "an error of 0.44 eV, against a bar of 0.40 and 0.38 for predicting no change", "work of separation": "an error in a change of 1.04 J/m², against a bar of 0.45 and 0.54 for predicting no change"}}, "warnings": ["Nothing tests how far the two crystals would react in time, or whether this interface could be grown. Other faces, endings or oxygen contents can give very different values."], "caution": "Some of these results are doubtful; see the notes after them.", "substrate": {"formula": "LaAlO3", "space_group": "Pm-3m", "lattice_lengths_A": [3.775, 3.775, 3.775], "face": "(110)", "cells_in_the_ending": 1, "outer_planes_before_relaxing": "O, LaAlO at 1.3 Å, O₂ at 2.7 Å (the cut goes through a plane of O₂, and leaves it partly filled, with O)", "on_the_relaxed_bare_face": "each element's outermost atom lies at a depth of 0.0 Å for O, 0.9 Å for La and 1.1 Å for Al", "hse06_gap_eV": 4.87, "r2scan_rvv10_gap_without_spin_orbit_coupling_eV": 4.0, "spin_orbit_coupling_included": true, "bare_ionisation_energy_eV": 7.39, "bare_electron_affinity_eV": 2.52}, "film": {"formula": "TaC", "space_group": "Fm-3m", "lattice_lengths_A": [4.455, 4.455, 4.455], "face": "(100)", "cells_in_the_ending": 1, "outer_planes_before_relaxing": "TaC, TaC at 2.2 Å", "on_the_relaxed_bare_face": "each element's outermost atom lies at a depth of 0.0 Å for C and 0.2 Å for Ta", "note": "The lattice lengths are the unstrained crystal's, and the bare levels the strained film's.", "bare_work_function_eV": 3.7}, "fit": "6 cells of TaC(100) on 3 of LaAlO₃(110), with [011] along [1-11], in 60.5 Å² and 177 atoms; the film is strained by +3.8% and −2.2% in the plane and −0.1% along its normal", "values": {"electron_barrier_eV": 0.8, "hole_barrier_eV": 4.07, "work_of_separation_J_per_m2": 1.42, "shortest_distance_across_A": 2.08, "interface_dipole_eV": 0.38}, "standard_errors": {}, "definitions": {"electron_barrier_eV": "The substrate's conduction edge less the Fermi level.", "hole_barrier_eV": "The Fermi level less the substrate's valence edge.", "work_of_separation_J_per_m2": "The energy to part the interface into two relaxed slabs, with the film still strained.", "shortest_distance_across_A": "The shortest distance between an atom of the substrate and one of the film.", "interface_dipole_eV": "How far joining raises the film's levels against the substrate's, from where a common vacuum level puts them."}, "search": ["the learned potential PET-MAD, with D3's dispersion, relaxed 32 placings, and has a work of separation of 1.54 J/m² for this one", "LaAlO₃ ends, before relaxing and in one cell of its face, in O, LaAlO at 1.3 Å, O₂ at 2.7 Å (the cut goes through a plane of O₂, and leaves it partly filled, with O)", "TaC ends, before relaxing and in one cell of its face, in TaC, TaC at 2.2 Å"], "other_endings": [], "bonding": "shortest distance across 2.08 Å (Ta–O, the film's atom first); contacts within 1.17 times their covalent radii and 0.7 Å of both atoms' shortest: Ta–O 5.0 per nm² at 2.08–2.20 Å, C–La 3.3 per nm² at 2.91–2.96 Å, Ta–La 3.3 per nm² at 3.39–3.56 Å", "structure": {"cell_A": [[3.775, 5.338, 0.0], [-7.55, 5.338, 0.0], [0.0, 0.0, 44.8]], "symbols": "O La Al O O O La Al O O O La Al O O O La Al O O O La Al O O O La Al O O O La Al O O O La Al O O O La Al O O O La Al O O O La Al O O O La Al O O O La Al O O O La Al O O O La Al O O O La Al O O O La Al O O O La Al O O O La Al O O O La Al O O O La Al O O Ta C Ta C Ta C Ta C Ta C Ta C Ta C Ta C Ta C Ta C Ta C Ta C Ta C Ta C Ta C Ta C Ta C Ta C Ta C Ta C Ta C Ta C Ta C Ta C Ta C Ta C Ta C Ta C Ta C Ta C Ta C Ta C Ta C Ta C Ta C Ta C", "substrate_atoms": 105, "positions_from_the_learned_potential_A": [[-5.66, 4.32, 6.78], [-3.77, 10.61, 7.75], [-1.89, 8.16, 7.85], [-3.77, 7.87, 7.68], [-1.89, 6.62, 8.99], [-1.89, 9.23, 9.31], [-3.78, 7.99, 10.49], [-5.66, 5.34, 10.46], [0.0, 0.02, 10.47], [-5.66, 4.06, 11.87], [-1.89, 6.72, 11.76], [-3.77, 5.34, 13.14], [-1.89, 8.01, 13.14], [-3.77, 8.01, 13.14], [-1.89, 6.67, 14.48], [-5.66, 4.0, 14.48], [-3.77, 8.01, 15.81], [-1.89, 5.34, 15.81], [-3.77, 5.34, 15.81], [-1.89, 9.34, 17.15], [-1.89, 6.67, 17.15], [-3.77, 5.34, 18.48], [-1.89, 8.01, 18.48], [-3.77, 8.01, 18.48], [-1.9, 6.72, 19.9], [-5.64, 4.03, 19.79], [-3.83, 8.0, 21.11], [-1.86, 5.33, 21.19], [-3.77, 5.33, 21.22], [-1.86, 9.25, 22.37], [-1.91, 6.48, 22.69], [-3.81, 5.28, 23.83], [-1.94, 8.01, 23.67], [-3.8, 7.81, 23.71], [-2.08, 9.24, 24.92], [1.89, 4.32, 6.78], [0.0, 5.28, 7.75], [1.89, 2.82, 7.85], [0.0, 2.53, 7.68], [-5.66, 6.62, 8.99], [1.89, 3.9, 9.31], [-0.0, 2.65, 10.49], [1.89, 5.34, 10.46], [0.0, 5.36, 10.47], [1.89, 4.06, 11.87], [-5.66, 6.72, 11.76], [0.0, 0.0, 13.14], [1.89, 2.67, 13.14], [0.0, 2.67, 13.14], [-5.66, 6.67, 14.48], [1.89, 4.0, 14.48], [0.0, 2.67, 15.81], [-5.66, 5.34, 15.81], [0.0, 0.0, 15.81], [1.89, 4.0, 17.15], [-5.66, 6.67, 17.15], [0.0, 0.0, 18.48], [-5.66, 8.01, 18.48], [0.0, 2.67, 18.48], [-5.66, 6.69, 19.85], [1.86, 4.02, 19.81], [0.02, 2.65, 21.07], [-5.68, 5.32, 21.15], [-3.79, 10.64, 21.16], [1.74, 3.92, 22.41], [-5.73, 6.65, 22.56], [-7.33, 5.48, 23.98], [2.03, 2.91, 23.87], [0.39, 2.54, 24.57], [2.12, 4.55, 24.83], [-1.89, 4.32, 6.78], [-3.77, 5.28, 7.75], [-1.89, 2.82, 7.85], [0.0, 7.87, 7.68], [1.89, 6.62, 8.99], [-1.89, 3.9, 9.31], [-0.0, 7.99, 10.49], [-1.89, 5.34, 10.46], [-3.77, 5.36, 10.47], [-1.89, 4.06, 11.87], [-1.89, 1.38, 11.76], [0.0, 5.34, 13.14], [-1.89, 2.67, 13.14], [-3.77, 2.67, 13.14], [-1.89, 1.33, 14.48], [-1.89, 4.0, 14.48], [-0.0, 8.01, 15.81], [1.89, 5.34, 15.81], [0.0, 5.34, 15.81], [-1.89, 4.0, 17.15], [-1.89, 1.33, 17.15], [0.0, 5.34, 18.48], [-1.89, 2.67, 18.48], [-0.0, 8.01, 18.48], [-1.87, 1.38, 19.9], [-1.88, 4.05, 19.79], [-3.78, 2.68, 21.06], [1.89, 5.33, 21.2], [0.02, 5.44, 21.2], [-1.8, 3.85, 22.37], [-1.7, 1.29, 22.78], [0.03, 5.27, 23.97], [-2.04, 2.74, 23.78], [-0.05, 7.85, 23.79], [-1.95, 4.18, 24.83], [-1.73, 2.06, 37.81], [2.35, 5.17, 38.02], [-0.16, 6.96, 35.68], [-1.74, 2.06, 35.75], [-1.74, 2.06, 33.51], [-2.05, 4.29, 33.51], [-0.17, 6.96, 31.28], [-1.73, 2.06, 31.3], [-1.69, 2.07, 29.08], [-0.15, 6.95, 29.07], [-0.14, 7.0, 27.04], [-1.77, 2.01, 26.73], [-6.77, 5.62, 37.81], [-2.68, 8.73, 38.02], [2.35, 5.18, 35.68], [-6.77, 5.62, 35.75], [-6.77, 5.62, 33.51], [0.47, 2.51, 33.51], [2.35, 5.17, 31.26], [-6.77, 5.62, 31.3], [-6.84, 5.61, 29.07], [2.32, 5.18, 29.04], [2.27, 5.07, 26.89], [-6.78, 5.64, 26.77], [-4.25, 3.84, 37.81], [-0.16, 6.95, 38.02], [-2.68, 8.73, 35.68], [-4.25, 3.84, 35.75], [-4.25, 3.84, 33.51], [-4.57, 6.07, 33.51], [-2.68, 8.74, 31.26], [-4.25, 3.84, 31.33], [-4.23, 3.85, 29.16], [-2.67, 8.74, 29.04], [-2.61, 8.76, 26.87], [-4.2, 3.87, 26.91], [0.15, 4.73, 37.81], [0.47, 2.51, 38.02], [-2.05, 4.29, 35.68], [0.15, 4.73, 35.75], [0.15, 4.73, 33.51], [-0.16, 6.96, 33.51], [-2.05, 4.29, 31.27], [0.15, 4.73, 31.3], [0.15, 4.68, 29.08], [-2.05, 4.29, 29.07], [-2.07, 4.31, 26.91], [0.12, 4.75, 26.8], [-4.88, 8.29, 37.81], [-4.57, 6.06, 38.02], [0.47, 2.51, 35.68], [-4.88, 8.29, 35.75], [-4.88, 8.29, 33.51], [2.35, 5.18, 33.51], [0.46, 2.5, 31.25], [-4.88, 8.29, 31.32], [-4.88, 8.33, 29.12], [0.48, 2.5, 29.01], [0.42, 2.46, 26.84], [-4.87, 8.23, 26.85], [-2.36, 6.51, 37.81], [-2.05, 4.28, 38.02], [-4.57, 6.07, 35.68], [-2.37, 6.51, 35.75], [-2.36, 6.51, 33.51], [-2.68, 8.74, 33.51], [-4.56, 6.07, 31.29], [-2.37, 6.51, 31.3], [-2.36, 6.52, 29.1], [-4.59, 6.07, 29.09], [-4.56, 6.11, 27.07], [-2.37, 6.53, 26.7]], "relaxed_positions_A": [[-5.66, 4.32, 6.78], [-3.77, 10.61, 7.75], [-1.89, 8.16, 7.85], [-3.77, 7.87, 7.68], [-1.89, 6.62, 8.99], [-1.89, 9.23, 9.31], [-3.78, 7.99, 10.49], [-5.66, 5.34, 10.46], [0.0, 0.02, 10.47], [-5.66, 4.06, 11.87], [-1.89, 6.72, 11.76], [-3.77, 5.34, 13.14], [-1.89, 8.01, 13.14], [-3.77, 8.01, 13.14], [-1.89, 6.67, 14.48], [-5.66, 4.0, 14.48], [-3.77, 8.01, 15.81], [-1.89, 5.34, 15.81], [-3.77, 5.34, 15.81], [-1.89, 9.34, 17.15], [-1.89, 6.67, 17.15], [-3.77, 5.34, 18.48], [-1.89, 8.01, 18.48], [-3.77, 8.01, 18.48], [-1.9, 6.73, 19.89], [-5.64, 4.05, 19.76], [-3.82, 7.99, 21.14], [-1.88, 5.33, 21.18], [-3.78, 5.35, 21.19], [-1.86, 9.24, 22.36], [-1.9, 6.52, 22.67], [-3.86, 5.25, 23.86], [-1.96, 8.01, 23.68], [-3.84, 7.83, 23.66], [-2.13, 9.24, 24.91], [1.89, 4.32, 6.78], [0.0, 5.28, 7.75], [1.89, 2.82, 7.85], [0.0, 2.53, 7.68], [-5.66, 6.62, 8.99], [1.89, 3.9, 9.31], [-0.0, 2.65, 10.49], [1.89, 5.34, 10.46], [0.0, 5.36, 10.47], [1.89, 4.06, 11.87], [-5.66, 6.72, 11.76], [0.0, 0.0, 13.14], [1.89, 2.67, 13.14], [0.0, 2.67, 13.14], [-5.66, 6.67, 14.48], [1.89, 4.0, 14.48], [0.0, 2.67, 15.81], [-5.66, 5.34, 15.81], [0.0, 0.0, 15.81], [1.89, 4.0, 17.15], [-5.66, 6.67, 17.15], [0.0, 0.0, 18.48], [-5.66, 8.01, 18.48], [0.0, 2.67, 18.48], [-5.66, 6.7, 19.84], [1.86, 4.05, 19.77], [0.02, 2.65, 21.12], [-5.68, 5.32, 21.14], [-3.79, 10.64, 21.12], [1.77, 3.92, 22.37], [-5.77, 6.64, 22.55], [-7.39, 5.45, 23.94], [1.95, 2.87, 23.83], [0.08, 2.66, 24.2], [2.04, 4.53, 24.82], [-1.89, 4.32, 6.78], [-3.77, 5.28, 7.75], [-1.89, 2.82, 7.85], [0.0, 7.87, 7.68], [1.89, 6.62, 8.99], [-1.89, 3.9, 9.31], [-0.0, 7.99, 10.49], [-1.89, 5.34, 10.46], [-3.77, 5.36, 10.47], [-1.89, 4.06, 11.87], [-1.89, 1.38, 11.76], [0.0, 5.34, 13.14], [-1.89, 2.67, 13.14], [-3.77, 2.67, 13.14], [-1.89, 1.33, 14.48], [-1.89, 4.0, 14.48], [0.0, 8.01, 15.81], [1.89, 5.34, 15.81], [0.0, 5.34, 15.81], [-1.89, 4.0, 17.15], [-1.89, 1.33, 17.15], [0.0, 5.34, 18.48], [-1.89, 2.67, 18.48], [0.0, 8.01, 18.48], [-1.88, 1.39, 19.88], [-1.88, 4.07, 19.77], [-3.76, 2.66, 21.13], [1.89, 5.34, 21.19], [0.01, 5.43, 21.16], [-1.8, 3.86, 22.35], [-1.76, 1.28, 22.69], [0.02, 5.31, 23.94], [-1.88, 2.78, 23.81], [-0.0, 7.86, 23.85], [-1.99, 4.29, 24.83], [-1.78, 2.15, 37.83], [2.31, 5.26, 38.04], [-0.21, 7.05, 35.7], [-1.78, 2.15, 35.77], [-1.78, 2.15, 33.53], [-2.1, 4.38, 33.53], [-0.21, 7.04, 31.27], [-1.79, 2.15, 31.32], [-1.78, 2.11, 29.1], [-0.2, 7.05, 29.07], [-0.18, 7.08, 27.02], [-1.81, 2.14, 26.77], [-6.81, 5.71, 37.83], [-2.72, 8.82, 38.04], [2.31, 5.27, 35.7], [-6.82, 5.71, 35.77], [-6.81, 5.71, 33.53], [0.42, 2.6, 33.53], [2.31, 5.26, 31.28], [-6.81, 5.71, 31.32], [-6.86, 5.67, 29.09], [2.29, 5.26, 29.08], [2.29, 5.14, 26.91], [-6.83, 5.72, 26.79], [-4.3, 3.93, 37.83], [-0.21, 7.04, 38.04], [-2.73, 8.82, 35.7], [-4.3, 3.93, 35.77], [-4.3, 3.93, 33.53], [-4.61, 6.16, 33.53], [-2.71, 8.82, 31.28], [-4.29, 3.94, 31.34], [-4.29, 3.95, 29.13], [-2.71, 8.83, 29.07], [-2.65, 8.84, 26.89], [-4.25, 3.96, 26.92], [0.11, 4.82, 37.83], [0.42, 2.6, 38.04], [-2.1, 4.38, 35.7], [0.1, 4.82, 35.77], [0.11, 4.82, 33.53], [-0.21, 7.05, 33.53], [-2.1, 4.38, 31.28], [0.11, 4.82, 31.33], [0.11, 4.83, 29.1], [-2.09, 4.38, 29.09], [-2.12, 4.42, 26.91], [0.09, 4.82, 26.85], [-4.93, 8.38, 37.83], [-4.61, 6.15, 38.04], [0.42, 2.6, 35.7], [-4.93, 8.38, 35.77], [-4.93, 8.38, 33.53], [2.31, 5.27, 33.53], [0.4, 2.6, 31.26], [-4.93, 8.38, 31.33], [-4.91, 8.42, 29.12], [0.42, 2.59, 29.06], [0.34, 2.57, 26.97], [-4.92, 8.35, 26.89], [-2.41, 6.6, 37.83], [-2.1, 4.37, 38.04], [-4.61, 6.16, 35.7], [-2.41, 6.6, 35.77], [-2.41, 6.6, 33.53], [-2.73, 8.83, 33.53], [-4.61, 6.16, 31.29], [-2.41, 6.6, 31.33], [-2.4, 6.63, 29.11], [-4.62, 6.17, 29.08], [-4.62, 6.23, 27.02], [-2.4, 6.63, 26.72]], "largest_force_eV_per_A": 0.054}, "notes_on_the_results": {"known_limit": "Against measurements of liquid metals on crystals with a gap, this method's works of separation did worse than predicting no change. They are those of ideal, clean faces, and can be many times the measured ones, above all on diamond, SiC and nitrides. ", "warnings": ["LaAlO₃'s bare levels, and so the dipole, are those of its partly filled plane, and may be far from a real surface's. So may the line-up, where the crystals hardly bond."]}, "run_times": ["structure search with the learned potential PET-MAD and D3 (177 atoms): 327 s on 16 vCPUs (AMD EPYC).", "r²SCAN+rVV10 potentials and edges of a bulk crystal in our DFT code (5 atoms): 4 s on 16 vCPUs (AMD EPYC).", "HSE06 band edges of a bulk crystal in our DFT code (5 atoms): 5 s on 16 vCPUs (AMD EPYC).", "r²SCAN+rVV10 relaxation of a slab in our DFT code, 3 runs (72 to 177 atoms): 89 to 984 s each on 16 vCPUs (AMD EPYC).", "r²SCAN+rVV10 single point of a slab in our DFT code, 3 runs (72 to 177 atoms): 84 to 315 s each on 16 vCPUs (AMD EPYC)."]}